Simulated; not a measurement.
{"reaction": "Sc(Me-amd)Cp2 + H → Sc(CH3NC(CH2)NCH3)Cp2 + H2", "what": "Abstraction in the gas: H takes H from C.", "abbreviations": {"Me-amd": "N,N'-dimethylacetamidinate, C4H9N2", "Cp": "cyclopentadienyl, C5H5"}, "about": "One reaction of two uncharged molecules in the gas. The first is a precursor for atomic layer or chemical vapour deposition, a fragment of one or the product of its earlier exchanges, and the other a co-reactant, etchant, by-product or radical that it may meet. Such reactions run where doses overlap, and are only analogues of those on a surface. The reaction was listed by rule, so the same pair may react faster in another way, and its molecules may never have been made. Each is taken as a monomer, though some, such as BH3 and many of Al's, dimerise. Formulas show which atoms are joined, and no multiple bonds.", "method": {"program": "PySCF 2.15.1, in Gaussian basis sets with density fitting. Elements beyond Kr have scalar-relativistic core potentials, and lighter ones no relativity.", "search": "The learned potential OrbMol-v2 searched each molecule's shapes, conformers and spins. It sought the path from random guesses with the bonds half made, and by drawing the free molecules together, and followed each saddle down on both sides. Isomers of one complex are taken to interconvert freely.", "structures": "The lowest few forms of each molecule and the lowest path's saddles were relaxed in ωB97X-D3(BJ), in def2-TZVP with def2-SVP on C and H. So were that path's intermediates, and the reactants' complex and the deepest one where the potential binds them by over 34 kJ/mol, in one whole spin. That functional also gave the harmonic vibrations (by finite differences), the dipoles, the Mayer bond orders and the Hirshfeld charges, whose free atoms are spherical, spin-restricted Hartree–Fock ones.", "energies": "Single points on those structures in def2-TZVPD, with no counterpoise correction. ωB97M-V is the main method, and each molecule has the spin that is lowest in it. Open shells are unrestricted, and so is a singlet saddle, pair's complex or molecule with a partly filled d shell, where ωB97X-D3(BJ) finds that lower. Those states were tested for stability only in that functional, from which the others start. The d⁰ molecules of Cr, Ru and Os were tested too, unless a doubt says otherwise, but are taken as open shells only where all four functionals prefer that by 8 kJ/mol or more, since exact exchange favours it. Other singlet molecules are restricted and untested. r²SCAN has no exact exchange, and usually puts barriers too low. Spin–orbit coupling is left out, but for the levels of free O, OH and halogen atoms, which are from separate first-order PBE0 runs in our DFT code.", "thermal_terms": "Ideal gases at 1 bar, of rigid rotors with unscaled harmonic vibrations, each in one conformer. The entropy of modes under about 100 cm⁻¹ is damped by Grimme's formula. All the methods share these terms.", "rates": "Transition-state theory from the free reactants over each saddle, with Eckart's tunnelling. That is in series with their meeting, as hard spheres 5 Å across, and with the products' parting, by detailed balance with such a meeting (or for a single product, with its falling apart at kT/h). They're forward rates, in the limit of high pressure, with any complex in a steady state. An error of 10 kJ/mol changes one eightfold at 300 °C. The shared entropies' error can be tenfold too, and isn't in the spread."}, "known_errors": ["Against measurements on small molecules, ωB97M-V missed three of our five marks. Its reaction enthalpies are off by 7 kJ/mol on average (8%) in 27 cases with no transition metal, which passed, and by 20 (24%) in 14 with one, which missed. Its 16 rates of abstraction are off threefold on average, which passed. Its 12 other rates are off twentyfold, and their changes between like cases by 106%, which missed. The worst are its only two of transition metals: Ti(NMe2)4 with NH3 is ten million times too slow, for no known reason, and Fe(CO)4 with H2, which changes spin, 20,000 times too fast. Its 20 activation energies are off by 7 kJ/mol (42%), which missed. In that order CCSD(T), which lacks that Ti case, is off by 6%, 16%, elevenfold, eightfold and 21%. Four more cases have no calculated rate. Nearly all the rates are of silanes and germanes, and none is of Mo, W, Ru, Rh or Ir, nor of an exchange between centres, a silylation, an addition to an oxo or a transfer of O.", "In 47 random cases with a rate, most of them small, a separate search from other random starts gave one over ten times higher in 1 (2%), by 300,000 times, and over ten times lower in 2.", "DFT refines only the potential's lowest saddle for a stage, unless that fails. "], "molecules": {"Sc(Me-amd)Cp2": {"spin": "singlet", "reacting_bonds": ["C–H 1.10 Å, order 0.94"], "charges_e": ["Sc +0.42", "C -0.10"], "dipole_D": 2.59, "symmetry_number": 1}, "H": {"spin": "doublet", "dipole_D": 0.0, "symmetry_number": 1}, "Sc(CH3NC(CH2)NCH3)Cp2": {"spin": "doublet", "charges_e": ["Sc +0.42"], "dipole_D": 2.46, "symmetry_number": 2}, "H2": {"spin": "singlet", "reacting_bonds": ["H–H 0.76 Å, order 1.00"], "dipole_D": 0.0, "symmetry_number": 2}}, "reaction_enthalpy_at_298_K_kJ_mol": {"ωB97M-V": -26.4, "PW6B95-D3(BJ)": -34.1, "PBE0-D3(BJ)": -27.3, "r²SCAN-D4": -50.3, "range": "23.9 kJ/mol, 69% of their mean size", "signs": "agree"}, "of_which_zero_point_kJ_mol": -9.1, "ωB97M-V_reaction_free_energy_at_1_bar_kJ_mol": {"100 °C": -29.4, "200 °C": -30.8, "300 °C": -32.5, "400 °C": -34.3}, "paths": [{"whole_spin": "doublet", "tries": 224, "path": "The lowest found. A lower one may exist.", "stages": [{"saddle_between": "the reactants' complex and the products' complex, by descents on the potential, whose saddle is like this one", "imaginary_mode_cm-1": "1464i", "enthalpy_over_the_free_reactants_at_298_K_kJ_mol": {"ωB97M-V": 31.1, "PW6B95-D3(BJ)": 21.0, "PBE0-D3(BJ)": 17.3, "r²SCAN-D4": -1.2, "range": "32.3 kJ/mol, 183% of their mean size", "signs": "too near zero to tell"}, "of_which_zero_point_kJ_mol": -5.5, "entropy_at_298_K_J_mol_K": -104.7, "parting": ["C–H 1.34 Å, order 0.49"], "forming": ["H–H 0.95 Å, order 0.50"], "charge_on_the_first_reactants_atoms_e": 0.01, "spin_on_them": 0.57, "structure_Å": "Sc 0.00 0.00 0.00; C -0.83 1.51 -2.97; H -1.70 2.14 -3.23; H -0.60 0.88 -3.85; H 0.02 2.20 -2.83; N -1.03 0.75 -1.77; C -1.97 -0.18 -1.67; C -2.93 -0.48 -2.76; H -3.12 0.33 -3.47; H -3.84 -1.02 -2.47; H -2.29 -1.38 -3.53; N -1.92 -0.88 -0.54; C -2.79 -2.00 -0.29; H -2.54 -2.43 0.70; H -3.86 -1.72 -0.25; H -2.69 -2.81 -1.03; C 2.19 -0.38 -1.08; H 2.73 0.47 -1.50; C 1.26 -1.20 -1.77; H 0.94 -1.09 -2.81; C 0.79 -2.19 -0.87; H 0.05 -2.96 -1.09; C 1.43 -1.97 0.38; H 1.28 -2.57 1.28; C 2.31 -0.87 0.24; H 2.94 -0.46 1.02; C 0.91 1.71 1.53; H 1.94 2.02 1.42; C 0.44 0.64 2.35; H 1.05 -0.01 2.96; C -0.97 0.57 2.21; H -1.63 -0.16 2.68; C -1.37 1.59 1.31; H -2.39 1.77 0.95; C -0.21 2.30 0.90; H -0.19 3.12 0.19; H -1.83 -2.02 -4.06"}], "lowest_complexes_found": [{"what": "the reactants' complex", "enthalpy_over_the_free_reactants_at_298_K_kJ_mol": {"ωB97M-V": 0.6, "PW6B95-D3(BJ)": 0.1, "PBE0-D3(BJ)": -0.1, "r²SCAN-D4": 0.0, "range": "0.7 kJ/mol, of values near zero", "signs": "too near zero to tell"}, "entropy_at_298_K_J_mol_K": -61.6, "parting": ["C–H 1.10 Å, order 0.94"], "forming": ["H–H 3.11 Å, order 0.00"], "charge_on_the_first_reactants_atoms_e": -0.01, "spin_on_them": 0.01}]}], "rates": {"°C": [100, 200, 300, 400], "log10_rate_constant_cm3_per_molecule_and_s": {"ωB97M-V": [-15.6, -14.7, -14.1, -13.6], "PW6B95-D3(BJ)": [-14.2, -13.6, -13.2, -12.8], "PBE0-D3(BJ)": [-13.7, -13.2, -12.8, -12.5], "r²SCAN-D4": [-11.5, -11.4, -11.3, -11.2], "range": [4.1, 3.3, 2.8, 2.4]}, "ωB97M-V_log10_chance_per_collision": [-6.9, -6.1, -5.5, -5.1], "ωB97M-V_limited_at_300_°C_by": "a saddle", "ωB97M-V_tunnelling_factor_at_the_highest_saddle": [4.5, 2.5, 1.8, 1.6]}, "run_times": ["search over shapes, conformers and spins, with the learned potential OrbMol-v2, 2 runs (35 to 36 atoms): 232 to 373 s each on 16 vCPUs (AMD EPYC, Intel Xeon).", "ωB97X-D3(BJ) relaxations and vibrations, and single points in four functionals, in PySCF, 2 runs (35 to 36 atoms): 10,709 to 14,520 s each on 16 vCPUs (AMD EPYC).", "ωB97X-D3(BJ) relaxations and vibrations, and single points in four functionals, in PySCF, 2 runs (1 to 2 atoms): 3 to 8 s each on 4 vCPUs (AMD EPYC).", "search over shapes, conformers and spins, with the learned potential OrbMol-v2 (2 atoms): 12 s on 4 vCPUs (Intel Xeon).", "search for a reaction's path, with the learned potential OrbMol-v2, 2 runs (37 atoms): 1,608 to 2,149 s each on 16 vCPUs (AMD EPYC).", "ωB97X-D3(BJ) saddle search and vibrations, and single points in four functionals, in PySCF (37 atoms): 17,648 s on 16 vCPUs (AMD EPYC).", "ωB97X-D3(BJ) relaxation of a complex, its vibrations, and single points in four functionals, in PySCF (37 atoms): 14,429 s on 16 vCPUs (AMD EPYC)."]}